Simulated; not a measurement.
{"formula": "CmTc2O8", "space_group": "P-3m1", "property": "magnetic ground state among collinear orders", "method": {"name": "r²SCAN+rVV10", "program": "dft", "known_error": "On compounds of Ce, Yb and the actinides in our tests, it told rightly whether a magnet has a net moment or is an antiferromagnet in 29 of 41, and gave moments to 30 of 43 that have no magnetic order."}, "notes": ["The moments are spins alone, and a site's is that within a sphere whose radius is about 0.4 of its atom's shortest bond.", "A label such as O1 counts that element's sites, in the structure's order.", "The values with spin–orbit coupling rest on a further run, with no atom moved and the spins started along c. All the others leave it out.", "The polarisation is averaged over about 0.1 eV.", "Nearly all the compounds of Cm from which the hull is built are copies of like elements' compounds, so a missing competing phase is likelier than usual.", "Without a U, r²SCAN+rVV10 can turn an insulating oxide or halide with moments into a metal."], "caution": "Some of these results are doubtful; see the notes after them.", "structure": {"cell": {"a": 6.282, "c": 4.909}, "sites": [["Cm", "1a", 0, 0, 0], ["Tc", "2d", "1/3", "2/3", 0.3596], ["O", "2d", "1/3", "2/3", 0.7055], ["O", "6i", 0.1805, 0.8195, 0.2502]], "relaxed_in": "r²SCAN+rVV10", "starting_structure": "a guess, made by putting other elements into another crystal's structure, with its cell estimated from like compounds, by learned potentials and a fit to DFT's volumes"}, "values": {"magnetic_order": "ferromagnetic", "kind_of_order_is_decided_in_this_method": true, "net_moment_μB_per_formula_unit": 8.0, "magnetisation_T": 0.56, "site_moments_μB": {"Cm": 6.37, "Tc": 0.23, "O1": 0.05}, "spin_polarisation_at_fermi_level_percent": 98, "whole_band_gap_of_the_insulating_spin_eV": 3.58, "with_spin_orbit": {"sizes_of_spin_moments_μB": {"Cm": 6.14, "Tc": 0.18}, "net_spin_moment_μB_per_formula_unit": 5.88}, "without_it_on_the_same_k_points": {"sizes_of_spin_moments_μB": {"Cm": 6.37, "Tc": 0.23}, "net_spin_moment_μB_per_formula_unit": 8.0}, "list_of_orders": [{"order": "parallel spins", "energy_meV_per_magnetic_atom": 0}, {"order": "spins opposed in all of the Cm–Cm pairs at 4.91 Å and none at 6.28 Å", "energy_meV_per_magnetic_atom": 11.8}, {"order": "parallel spins with the moments on Tc reversed", "energy_meV_per_magnetic_atom": 23}, {"order": "spins opposed in all of the Cm–Cm pairs at 4.91 Å and 2/3 at 6.28 Å", "energy_meV_per_magnetic_atom": 27}]}, "ground_state": {"method": "r²SCAN+rVV10", "program": "dft", "energy_above_hull_meV_per_atom": 0}, "notes_on_the_results": {"notes": ["By their coarse meshes of k-points, the list's energies can be several meV off.", "The crystal's relaxation began in space group P-3 with 11 atoms in the primitive cell, and ended within 0.03 Å of the higher symmetry of space group P-3m1.", "The pairs that O bridges at over 140° are Cm–O–Tc at 4.03 Å (166°).", "No state is clearly lower than this one, of those found from 14 collinear starts. The list's distances and energies, per Cm, are from rougher runs with fewer k-points, on the structure relaxed from parallel spins. With the two compared states relaxed and with the full k-points, the best other state lies 11.7 meV per Cm higher. The list leaves out further states, from +22 up.", "The ground state's Fermi level lies about 0.6 eV above a gap of about 1.9 eV, with 1 electron between them for every 11 atoms. It is a half-metal, with its gap in the minority spin.", "Spin–orbit coupling takes the ground state's density of states at the Fermi level from 0.39 to 0.52 per eV per atom.", "r²SCAN+rVV10 can choose the wrong magnetic order in a metal."]}}